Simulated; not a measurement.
{"property": "segregation of a dopant, solute or vacancy to a planar fault", "host": "Al3Sc", "host_structure": "L1₂", "fault": "coherent twin boundary on (1 1 1)", "guest": "Mo on a site of Al", "series": ["Guests on sites of Al at the coherent twin boundary on (1 1 1) in L1₂ Al3Sc"], "definition": "A segregation energy is that of the cell with the guest at a site, less that with it at the reference, 7.1 Å from the fault's middle. A negative one means that the fault binds the guest. The crystal is mirrored across the boundary.", "method": "r²SCAN in VASP 6.6.1, with plane waves and PAW, in a fixed periodic cell of 168 sites, in which the faults lie 16 Å apart and the guest 10.0 Å from its images. The learned potential PET-MAD, which knows no charge, relaxed 12 starts, with the guest or its neighbours pushed off each site. r²SCAN relaxed every atom, from each ideal site, with no shake to break a start's symmetry. It took the PAW files Sc_sv, Al and Mo_sv, and our own optimiser moved the atoms. Any Bader charges are critic2's, on VASP's grid, and any moments are within the PAW spheres. The plane waves had a cutoff of 350 eV, with Gaussian smearing of 0.2 eV, and energies are taken to zero width. It was relaxed on 3×3×1 k-points, and its energy is on 7×7×2. Each final structure was run with and without spin, on the coarser mesh, and the lower state kept. PBEsol and RPBE repeated the main sites as single points on r²SCAN's structures, at 350 and 350 eV. The structures were scaled by 0.997 for PBEsol and 1.012 for RPBE, which brings the pure host to that functional's own volume. There is no spin–orbit coupling, and no vibration or temperature. Neighbours are listed out to 3.52 Å, or to 1.22 times the nearest one's distance if that is more. The clean fault's and the perfect crystal's values are from smaller cells, with their own meshes and cutoffs.", "known_errors": "These segregation energies haven't been checked against measurements. Wider or longer cells, or denser k-meshes, moved the energies of ten substitutional solutes in nonmagnetic elemental metals by 0.005 eV (5%) on average, and at most by 0.02. Larger cells weren't tried in compounds. A search with three times the starts and no symmetry changed one of 13 cases drawn at random, none of them an interstitial, by over 0.01 eV. That was Ni in TiN, by 0.06, which can leave its site in several directions. A metal's expansion is an estimate, corrected by the finer mesh's stress and a guessed stiffness, and can differ by 0.05 Å from its relaxed structure's. Any checks and tests that are quoted were made in another program, our DFT code, on like cells. On six nonmagnetic solutes in metals, the two programs' segregation energies differed on average by 0.005 eV (6%) in r²SCAN, and 0.006 (9%) in PBEsol and RPBE.", "segregation_energy_on_the_site_nearest_the_fault's_middle_eV": {"r2SCAN": -0.098, "PBEsol": -0.106, "RPBE": -0.101}, "agreement": "The methods agree on the sign. They span 0.008, or 8% of their mean size.", "sites": [{"height_ang": 0.0, "segregation_energy_eV": {"r2SCAN": -0.098, "PBEsol": -0.106, "RPBE": -0.101}, "r2SCAN": {"without_the_guest": {"neighbours_ang": "2 Al at 2.743, 4 Al at 2.854, 2 Sc at 2.891, 2 Sc at 2.913, 2 Al at 3.035"}, "neighbours_ang": "2 Al at 2.755, 2 Al at 2.786, 4 Al at 2.810, 2 Sc at 2.896, 2 Sc at 2.933", "move_off_the_site_ang": 0.18, "bader_charge_e": -1.4, "segregation_on_the_coarser_mesh_eV": -0.12}}, {"height_ang": -2.34, "segregation_energy_eV": {"r2SCAN": -0.041, "PBEsol": -0.037, "RPBE": -0.024}, "r2SCAN": {"without_the_guest": {"neighbours_ang": "2 Al at 2.854, 2 Sc at 2.877, 2 Al at 2.884, 4 Al at 2.889, 2 Sc at 2.889"}, "neighbours_ang": "2 Al at 2.777, 2 Al at 2.795, 2 Al at 2.802, 2 Al at 2.811, 1 Sc at 2.881, 1 Sc at 2.915, 2 Sc at 2.928", "move_off_the_site_ang": 0.02, "bader_charge_e": -1.3, "segregation_on_the_coarser_mesh_eV": -0.069}}, {"height_ang": -4.7, "segregation_energy_eV": {"r2SCAN": 0.02}, "r2SCAN": {"without_the_guest": {"neighbours_ang": "2 Al at 2.884, 6 Al at 2.890, 3 Sc at 2.890, 1 Sc at 2.898"}, "neighbours_ang": "4 Al at 2.793, 4 Al at 2.798, 1 Sc at 2.912, 3 Sc at 2.926", "move_off_the_site_ang": 0.01, "bader_charge_e": -1.3, "segregation_on_the_coarser_mesh_eV": 0.014}}, {"height_ang": -7.06, "role": "the reference", "stands_at_eV": 0.0, "r2SCAN": {"without_the_guest": {"neighbours_ang": "3 Sc at 2.888, 8 Al at 2.889, 1 Sc at 2.896"}, "neighbours_ang": "4 Al at 2.794, 4 Al at 2.800, 1 Sc at 2.908, 1 Sc at 2.922, 2 Sc at 2.927", "move_off_the_site_ang": 0.0, "bader_charge_e": -1.3}}], "clean_fault_r2SCAN": {"energy_mJ_per_m2": 70.6, "expansion_along_the_normal_ang": -0.05, "volume_for_each_site_ang3": 17.01}, "perfect_crystal_r2SCAN": {"space_group": "Pm-3m (221)", "unstrained_cell_to_which_the_indices_refer": {"a_ang": 4.086, "b_ang": 4.086, "c_ang": 4.086, "alpha": 90.0, "beta": 90.0, "gamma": 90.0}, "bulk_modulus_at_fixed_shape_and_sites_GPa": 94}, "structures_r2SCAN": {"about": "The atoms are those nearest the guest, in Å from it, with z along the fault's normal.", "cell_ang": [[8.668, -5.004, 0.0], [0.0, 10.009, 0.0], [0.0, 0.0, 32.944]], "at_a_height_of_0.0_ang": ["Mo 0.000 0.000 0.000", "Al -1.456 2.339 0.000", "Al -2.754 0.091 0.000", "Al 1.337 -2.444 0.000", "Al 2.785 0.064 0.000", "Al -1.476 -0.751 -2.270", "Al -1.476 -0.751 2.270", "Al -0.088 1.654 -2.270", "Al -0.088 1.654 2.270", "Sc 1.396 -0.806 -2.405", "Sc 1.396 -0.806 2.405", "Sc -1.549 -2.490 0.000", "Sc 1.382 2.587 0.000", "Al -0.081 -3.298 -2.354", "Al -0.081 -3.298 2.354", "Al 2.816 1.719 -2.354", "Al 2.816 1.719 2.354", "Al -2.961 1.710 -2.342", "Al -2.961 1.710 2.342", "Al 0.001 -4.901 0.000", "Al 4.245 2.449 0.000", "Al 2.816 -3.296 -2.340", "Al 4.262 -0.791 -2.340", "Al 4.262 -0.791 2.340", "Al 2.816 -3.296 2.340", "Sc 4.283 -2.473 0.000", "Al -0.099 -1.624 -4.704", "Al -0.099 -1.624 4.704", "Al 1.357 0.898 -4.704", "Al 1.357 0.898 4.704"], "at_the_reference": ["Mo 0.000 0.000 0.000", "Al 2.793 0.016 -0.019", "Al 1.410 2.411 -0.019", "Al -1.411 -2.412 0.026", "Al -2.794 -0.016 0.026", "Al 1.425 -0.780 -2.279", "Al 0.037 1.624 -2.279", "Al -0.039 -1.621 2.285", "Al -1.424 0.777 2.285", "Sc -1.450 -0.837 -2.378", "Sc 1.451 0.838 2.394", "Sc 1.464 -2.535 0.001", "Sc -1.464 2.535 0.001", "Al 0.011 -3.334 -2.360", "Al -2.882 1.677 -2.360", "Al 2.880 -1.677 2.366", "Al -0.012 3.333 2.366", "Al 2.907 1.678 -2.364", "Al -2.909 -1.679 2.370", "Al -4.322 -0.824 -2.347", "Al -2.875 -3.331 -2.347", "Al 4.321 0.826 2.354", "Al 2.876 3.330 2.354", "Al 1.418 -0.851 4.708", "Al -0.028 1.654 4.708", "Al 0.029 -1.655 -4.710", "Al -1.419 0.853 -4.710", "Al 1.419 -4.159 2.373", "Al 2.895 -3.310 -2.368", "Al -2.893 3.309 2.373"]}, "run_times": ["r²SCAN relaxation of the perfect crystal, in VASP (4 atoms): 449 s on 16 vCPUs (AMD EPYC).", "a search of a boundary's structures on the learned potential PET-MAD (56 atoms): 53 s on 16 vCPUs (AMD EPYC).", "r²SCAN relaxation of a fault, with single points of it and of the perfect crystal, in VASP (56 atoms): 11,438 s on 32 vCPUs (AMD EPYC).", "a search of a guest's sites and forms on the learned potential PET-MAD (168 atoms): 63 s on 16 vCPUs (AMD EPYC).", "r²SCAN runs of the wide cell without a guest, in VASP, 2 runs (168 atoms): 2,625 to 6,261 s each on 32 vCPUs (AMD EPYC).", "r²SCAN relaxation and single point of a guest at one site, in VASP, 4 runs (168 atoms): 13,849 to 15,658 s each on 32 vCPUs (AMD EPYC).", "PBEsol search for the perfect crystal's volume, in VASP (4 atoms): 79 s on 16 vCPUs (AMD EPYC).", "PBEsol single points on r²SCAN's structures, in VASP, 3 runs (168 atoms): 4,440 to 7,788 s each on 32 vCPUs (AMD EPYC).", "RPBE search for the perfect crystal's volume, in VASP (4 atoms): 104 s on 16 vCPUs (AMD EPYC).", "RPBE single points on r²SCAN's structures, in VASP, 3 runs (168 atoms): 4,007 to 11,250 s each on 32 vCPUs (AMD EPYC)."]}